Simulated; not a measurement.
{"formula": "Ni7Au2", "space_group": "P-31m", "property": "Bader charges", "method": {"name": "r²SCAN, with Bader's analysis of the density", "program": "our DFT code", "known_error": "In our tests on over 100 crystals, our DFT code's and VASP's mean charges of an element differed by 0.01 e in the median, and by about 0.3 e at most, in perchlorates, where our DFT code's match a calculation with all the electrons."}, "notes": ["Sites are numbered by element in the order of the structure's list, and are given only where an element's atoms differ by 0.05 e or more.", "A Bader charge is not an oxidation state: in a salt it's usually smaller, and in an alloy it also counts how the atoms share the space.", "Our own script averages the atoms' charges, and gives any maximum of the density on a bond between two like atoms of a non-metal or metalloid to those atoms.", "Electrons between the atoms, as in an electride, count as an atom's unless the density has a maximum there.", "The values leave out spin–orbit coupling.", "The remaining notes are on the crystal's structure and ground state.", "r²SCAN can give a metal moments that are too large, or that the real one lacks, and can choose the wrong order."], "values": {"mean_charges_e": {"Ni": 0.12, "Au": -0.4}, "charges_of_unlike_sites_e": {"Ni1": 0.22, "Ni2": 0.1}, "mean_basin_volumes_Å3": {"Ni": 11.2, "Au": 16.4}}, "structure": {"cell": {"a": 4.533, "c": 6.23}, "sites": [["Ni", "1a", 0, 0, 0], ["Ni", "6k", 0.326, 0, 0.3492], ["Au", "2c", "1/3", "2/3", 0]], "relaxed_in": "r²SCAN", "starting_structure": "a guess, made by putting other elements into a known structure and scaling its cell"}, "ground_state": {"method": "r²SCAN", "program": "our DFT code", "energy_above_hull_meV_per_atom": 148, "magnetic_order": "ferromagnetic"}, "run_times": {"this_property": ["Our DFT code, r²SCAN single point with Bader charges (9 atoms, 968 k-points, spin-polarised): 66 s on 16 vCPUs (AMD EPYC)."]}}